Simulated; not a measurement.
{"formula": "K3(B12H12)Cl", "space_group": "R-3m", "property": "effective masses", "method": {"name": "r²SCAN without spin–orbit coupling or phonons, as the bare bands' conductivity masses, averaged over each edge's carriers at 300 K", "program": "The DFT code and BoltzTraP2 26.3.1", "known_error": "We have no test on bands as narrow as its holes', whose masses depend strongly on the functional, and whose real carriers often hop as small polarons, while in our tests the electrons' masses of 12 semiconductors were 8% off HSE06's."}, "notes": ["A carrier's mass is the harmonic mean over directions.", "The distance to the next band is the least at one k-point, among the states within 0.1 eV of the edge.", "Coordinates of k are in the reciprocal axes of the conventional cell.", "The remaining notes are on the crystal's structure and ground state.", "The gap in r²SCAN is typically 20 to 30% too narrow, by our tests."], "values": {"electron_mass_mₑ": 0.47, "electron_masses_by_direction_mₑ": {"in the ab plane": 0.46, "along c": 0.51}, "electron_density_of_states_mass_mₑ": 0.46, "effective_density_of_conduction_states_at_300_K_per_cm3": 8e+18, "conduction_bottom_at": "Γ", "distance_to_the_next_conduction_band_eV": 0.66, "hole_mass_mₑ": 3.8, "hole_masses_by_direction_mₑ": {"in the ab plane": 3.1, "along c": 6.8}, "hole_density_of_states_mass_mₑ": 8.0, "effective_density_of_valence_states_at_300_K_per_cm3": 5.7e+20, "valence_top_at": "zone-boundary point k = (0.5, 0, 0.5)", "distance_to_the_next_valence_band_eV": 0.0}, "structure": {"cell": {"a": 9.868, "c": 11.029}, "sites": [["K", "9d", 0.5, 0, 0.5], ["B", "18h", 0.0597, 0.9403, 0.3786], ["B", "18h", 0.097, 0.903, 0.5291], ["H", "18h", 0.1014, 0.8986, 0.2922], ["H", "18h", 0.1655, 0.8345, 0.552], ["Cl", "3a", 0, 0, 0]], "relaxed_in": "r²SCAN", "starting_structure": "a guess, made by putting other elements into a known structure and scaling its cell"}, "ground_state": {"method": "r²SCAN", "program": "dft", "energy_above_hull_meV_per_atom": 7, "magnetic_order": "none"}, "run_times": {"this_property": ["r²SCAN single point with band energies, 5 runs (28 atoms, 32 k-points): from 4 s (bands at 28 k-points) to 17 s (bands at 320 k-points) on 16 vCPUs (AMD EPYC), summing to 53 s.", "r²SCAN single point with band energies (28 atoms, 32 k-points, bands at 3 k-points): 6 s on 4 vCPUs (AMD EPYC).", "BoltzTraP2, band interpolation and Boltzmann transport (28 atoms, 7 bands, 432 irreducible k-points): 11 s on 4 vCPUs (Intel Xeon).", "Together these used 15 vCPU-minutes."]}}